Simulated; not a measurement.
{"formula": "Y2MnGe3", "space_group": "Pmm2", "property": "plasma frequency and Fermi velocity", "method": {"name": "r²SCAN", "program": "The DFT code and BoltzTraP2 26.3.1", "known_error": "In our tests on 28 metals, its plasma frequencies missed the measured ones by 13% in the median and were mostly too high, most of all in the magnets Fe and FeSn, at 1.7 and 2.6 times the measured."}, "notes": ["BoltzTraP2 interpolated the bands from 276 irreducible k-points. The sums over the Fermi surface are at 300 K, without spin–orbit coupling. The plasma frequency is Drude's, unscreened. All electrons are taken to have one mean free path λ, which isn't calculated. Correlations that make electrons heavier are left out.", "These are the figures of the magnetic order that is given, and can change much with that order.", "The remaining notes are on the crystal's structure and ground state.", "r²SCAN can give a metal moments that are too large, or that the real one lacks, and can choose the wrong order."], "caution": "The crystal's structure or ground state is in some doubt; see the notes after the results.", "structure": {"cell": {"a": 4.029, "b": 4.289, "c": 7.249}, "sites": [["Y", "1a", 0, 0, 0], ["Y", "1b", 0, 0.5, 0.5107], ["Mn", "1c", 0.5, 0, 0.3345], ["Ge", "1c", 0.5, 0, 0.6664], ["Ge", "1d", 0.5, 0.5, 0.1806], ["Ge", "1d", 0.5, 0.5, 0.8414]], "relaxed_in": "r²SCAN", "starting_structure": "a guess, made by putting other elements into a known structure and scaling its cell"}, "values": {"plasma_frequency_eV": 3.33, "rms_fermi_velocity_1e5_m_per_s": 4.33, "resistivity_times_mean_free_path_1e-16_ohm_m2": 20.9, "lowest_plasma_frequency_eV": 3.1, "highest_plasma_frequency_eV": 3.66, "resistivity_times_mean_free_path_along_best_axis_1e-16_ohm_m2": 18.0, "resistivity_times_mean_free_path_along_worst_axis_1e-16_ohm_m2": 23.6, "spin_polarisation_of_current_percent": 25}, "ground_state": {"method": "r²SCAN", "program": "dft", "energy_above_hull_meV_per_atom": 133, "magnetic_order": "ferromagnetic", "kind_of_order_is_decided_in_this_method": false}, "notes_on_the_results": {"notes": ["The plasma frequency is 3.66 eV along b, 3.20 along c and 3.10 along a, with a root mean square of 3.33.", "The resistivity times λ is 18.0 × 10⁻¹⁶ Ω m² along b, 22.0 along c and 23.6 along a, with a harmonic mean of 20.9.", "The mean plasma frequency is 2.63 eV for the majority spin and 2.04 eV for the minority spin, which add in squares. In these sums the two spins have 0.22 and 0.25 states per eV and atom, with root-mean-square velocities of 5.00 and 3.64 × 10⁵ m/s. With one relaxation time, the current's spin polarisation is 25%, in favour of the majority spin.", "The remaining notes are on the crystal's structure and ground state.", "The magnetic order is undecided, since the lowest states are too close to rank with confidence."]}, "run_times": {"this_property": ["r²SCAN single point with band energies, 3 runs (6 atoms, 672 k-points, spin-polarised): from 23 s (bands at 276 k-points) to 29 s (bands at 120 k-points) on 16 vCPUs (AMD EPYC), summing to 76 s.", "BoltzTraP2, band interpolation and Boltzmann transport, 2 runs (6 atoms, 9 bands): 6 s (120 irreducible k-points) and 8 s (276 irreducible k-points) on 4 vCPUs (Intel Xeon).", "Together these used 21 vCPU-minutes."]}}